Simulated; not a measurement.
{"property": "local vibrational modes of a defect", "host": "α-Al₂O₃", "formula": "Al2O3", "defect": "C on a site of Al paired with Si on a site of Al", "symbol": "C_Al–Si_Al", "charge": "+2", "space_group_of_the_host": "R-3c", "series": ["Local modes of C on a site of Al paired with another defect, in α-Al₂O₃", "Local modes of C_Al–Si_Al in α-Al₂O₃, by charge", "Local modes of C_Al–Si_Al(+2) across hosts"], "method": "Every value is calculated by DFT, and not measured, in the plane-wave PAW program VASP 6.6.1, and is in the meta-GGA r²SCAN unless it's under another method's name. The cell has 190 sites, on the lattice of r²SCAN in our DFT code, with one mean-value k-point, a cutoff of 500 eV and the PAW files Al, C_GW_new, O_GW_new and Si. Its charge has a uniform background, and its forces no correction for that. Each run began with a rough one in PBEsol, from neutral atoms, whose mismatch in charge can set off a BRMIX warning there. The form and spin that it starts from were the lowest at this charge in HSE06, in a search of many sites, shapes and spins in our DFT code, on an earlier build, in which this charge is stable for some Fermi levels. That leaves out states whose carrier spreads into the host's bands. Such a search misses a lower form in about 4% of cases. r²SCAN relaxed that start, and moved each light atom (C#1 and Si#2) by ±0.02 Å along three axes. The other force constants began as the perfect supercell's in r²SCAN, with guessed springs for new bonds. Those that a local mode needs were then calculated, by further moves along it, until at least 95% of it lay along calculated moves. That analysis is by our own code. To compare methods, r²SCAN, the screened hybrid HSE06 and the GGAs PBEsol and RPBE were each set to relax the defect in a cell of 80 sites with one k-point, and to move it there along the highest of those modes, up to three (only the highest of a degenerate set), allowing for a small change in their shape. All keep that one lattice. Each method's own would change its values. There is no dispersion term, spin–orbit coupling, temperature or zero-point expansion of the lattice.", "lab_check": "For modes of heavier atoms, r²SCAN passed a check against 45 measured lines in semiconductors, with none in an oxide. It found no mode for one. Its harmonic values of the rest were 2.0% off on average and 9% at worst, and its changes between defects in one host were 8% off, with the right sign in 269 of the 270 that were over 3%. HSE06 was about 2% off, and PBEsol and RPBE 3 to 4% too low. Over both H and heavier atoms, 45 isotope shifts were 4.6% off. Most of the measured lines were read in abstracts, reviews and tables, and no mode in a gap of the host's bands was among them.", "known_error": "Most defects' modes in such crystals differ by under 3% between this cell and a smaller one. But among those for which the smaller was given up, as here, they differed by up to 15%, and no cell larger than this one was tried. Harder PAW files at 950 eV changed 115 defects' modes by 0.5% on average and 7% at most. Moving every atom changed three defects' by at most 0.2%. A mode near a band's edge can count as local in one cell and not in another, and one can be missed if it's weakly localised, above all in a gap, or if it lies mostly on a displaced neighbour. Under 1,000 cm⁻¹ HSE06's values, which come from its forces, are now and then rough. ", "definitions": "A local mode here lies outside the perfect crystal's phonon bands (over 1% above their top, or in a gap and 2.5% clear of them), and has at least 30% of its kinetic energy on the light atoms and their neighbours. The defect's other atoms may have modes of their own, which are given apart, and only where they were calculated and lie over 2% above the bands. The point group is that of the atoms within about 3 Å of the defect, to 0.05 Å. Modes that it makes degenerate are given as one, at their mean, since the cell's shape and its k-points can split them, and can lower the point group too. Wavenumbers are harmonic unless they're called anharmonic, and are for each element's commonest isotope. Whether a mode shows in infrared absorption or Raman scattering isn't calculated. A light atom's force constants and own wavenumbers are with every other atom held, along its three principal axes, and aren't lines of a spectrum. Its quartiles are those of the wavenumbers among which its kinetic energy along that axis is shared once all atoms move. Inside the host's bands these are rough, since they rest mostly on the perfect crystal's force constants, and are no sharp lines. A small v is a vacancy.", "notes": ["A smaller cell, of 80 sites, was tried first and given up. A light atom's bond came out 1.1% off the search's."], "structure_in_r²SCAN": {"shape": "One C lies 0.85 Å from a 6-fold site of Al, with 3 O at 1.30 Å. One Si lies on a 6-fold site of Al, with 6 O at 1.78 to 1.86 Å. Those two atoms are 3.33 Å apart.", "point_group": "C3", "atoms_Å": {"C#1": "0.000 0.000 0.000", "Si#2": "-0.001 0.000 -3.329", "O#3": "0.654 -1.121 0.018", "O#4": "0.643 1.126 0.018", "O#5": "-1.297 -0.006 0.018", "O#6": "-0.722 1.288 -2.332", "O#7": "-0.755 -1.268 -2.332", "O#8": "1.475 -0.019 -2.332", "O#9": "0.870 1.309 -4.321", "O#10": "-1.569 0.099 -4.321", "O#11": "0.698 -1.408 -4.321"}, "largest_force_left_eV/Å": 0.006}, "electrons_in_r²SCAN": {"net_spin_μB": 0, "least_gap_within_one_spin_at_the_k_point_eV": 4.52, "energies_of_other_net_spins_above_it_unrelaxed_with_80_sites_and_one_k_point_eV": {"2 μB": 5.07}}, "top_of_the_host's_phonon_bands_in_r²SCAN": "877 cm⁻¹, from the force constants of a perfect cell of 190 sites. Those lack the long-range field of the longest longitudinal optical waves, which may lie higher, or in a gap. Without that field a gap among the optical bands can also close, and a mode in it then isn't listed.", "local_modes": [{"r²SCAN_wavenumber_cm⁻¹": 1406, "degeneracy": 2, "split_in_this_cell_into_cm⁻¹": [1406, 1405], "lies": "60% above the host's phonon bands", "shares_of_its_kinetic_energy": {"C#1": 0.75, "O#3": 0.07, "O#4": 0.07, "O#5": 0.07}, "isotopes_in_r²SCAN": [{"change": "¹³C in place of ¹²C at C#1", "wavenumber_cm⁻¹": 1364, "shift_cm⁻¹": -41.0}], "by_method_with_80_sites_and_one_k_point_cm⁻¹": {"r²SCAN": 1395, "HSE06": 1436, "PBEsol": 1385, "RPBE": 1370, "r²SCAN with harder PAW files at 950 eV": 1396}, "methods'_range_as_%_of_their_mean": 4.7}, {"r²SCAN_wavenumber_cm⁻¹": 1047, "degeneracy": 1, "lies": "19% above the host's phonon bands", "motion": "It's mostly a motion of other atoms, with under a tenth of its kinetic energy on C#1 and Si#2.", "shares_of_its_kinetic_energy": {"O#3": 0.33, "O#4": 0.33, "O#5": 0.33}, "moves_for_a_longest_of_1": {"O#3": "0.49 -0.87 0.04", "O#4": "0.51 0.86 0.04", "O#5": "-1.00 0.01 0.04"}, "changes_of_bonds_with_those_moves": {"C#1–O#4": 1.0, "C#1–O#5": 1.0, "C#1–O#3": 1.0}, "by_method_with_80_sites_and_one_k_point_cm⁻¹": {"r²SCAN": 1042, "HSE06": 1072, "PBEsol": 1029, "RPBE": 1023, "r²SCAN with harder PAW files at 950 eV": 1044}, "methods'_range_as_%_of_their_mean": 4.7}], "light_atoms_in_r²SCAN": [{"atom": "C#1", "neighbours_Å": {"O#4": 1.297, "O#5": 1.297, "O#3": 1.297}, "principal_axes": [{"axis": "-0.77 -0.63 0.00", "force_constant_eV/Å²": 67.4, "own_wavenumber_cm⁻¹": 1236, "quartiles_cm⁻¹": [860, 1410, 1410]}, {"axis": "-0.63 0.77 0.00", "force_constant_eV/Å²": 67.4, "own_wavenumber_cm⁻¹": 1236, "quartiles_cm⁻¹": [860, 1410, 1410]}, {"axis": "0.00 0.00 1.00", "force_constant_eV/Å²": 23.5, "own_wavenumber_cm⁻¹": 730, "quartiles_cm⁻¹": [620, 830, 830]}]}, {"atom": "Si#2", "neighbours_Å": {"O#6": 1.781, "O#7": 1.781, "O#8": 1.782, "O#10": 1.858, "O#9": 1.858, "O#11": 1.859}, "principal_axes": [{"axis": "-0.65 -0.76 0.00", "force_constant_eV/Å²": 28.9, "own_wavenumber_cm⁻¹": 530, "quartiles_cm⁻¹": [330, 510, 620]}, {"axis": "-0.76 0.65 0.00", "force_constant_eV/Å²": 28.9, "own_wavenumber_cm⁻¹": 530, "quartiles_cm⁻¹": [330, 510, 620]}, {"axis": "0.00 0.00 1.00", "force_constant_eV/Å²": 23.4, "own_wavenumber_cm⁻¹": 477, "quartiles_cm⁻¹": [310, 430, 550]}]}], "bonds_by_method_with_80_sites_and_one_k_point_Å": {"mean from C#1 to O#4, O#5 and O#3": {"r²SCAN": 1.299, "HSE06": 1.293, "PBEsol": 1.303, "RPBE": 1.307, "r²SCAN with harder PAW files at 950 eV": 1.298}, "mean from Si#2 to O#6, O#7 and O#8": {"r²SCAN": 1.774, "HSE06": 1.772, "PBEsol": 1.777, "RPBE": 1.779, "r²SCAN with harder PAW files at 950 eV": 1.777}}, "host_crystal": {"primitive_cell_Å": ["-4.7596 0.0000 0.0000", "2.3798 -4.1219 0.0000", "-2.3798 1.3740 4.3321"], "supercell_matrices": {"190 sites": [[-2, -3, -1], [0, 2, -1], [3, 0, -1]], "80 sites": [[-2, -2, 0], [-2, 0, 0], [0, 0, -2]]}}, "run_times": ["r²SCAN relaxation, force constants and local modes, in VASP, in the small cell (80 atoms): 1,623 s on 16 vCPUs (AMD EPYC).", "r²SCAN relaxation, force constants and local modes, in VASP, in the main cell (190 atoms): 4,082 s on 32 vCPUs (Intel Xeon).", "r²SCAN relaxation and displacements, in VASP, in the small cell (80 atoms): 615 s on 16 vCPUs (AMD EPYC).", "HSE06 relaxation and displacements, in VASP, in the small cell (80 atoms): 1,764 s on 16 vCPUs (AMD EPYC).", "PBEsol relaxation and displacements, in VASP, in the small cell (80 atoms): 255 s on 16 vCPUs (AMD EPYC).", "RPBE relaxation and displacements, in VASP, in the small cell (80 atoms): 308 s on 16 vCPUs (AMD EPYC).", "r²SCAN relaxation and displacements, in VASP, in the small cell, with harder PAW files at 950 eV (80 atoms): 1,821 s on 16 vCPUs (AMD EPYC).", "r²SCAN single point at another spin, in VASP, in the small cell (80 atoms): 261 s on 16 vCPUs (AMD EPYC)."]}